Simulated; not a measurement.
{"material": "P-42₁c Pd₄Se(001) on Fm-3m MgS(100)", "family": "metals on semiconductors and insulators", "design": {"substrate": "MgS", "film": "Pd4Se", "fit": 1}, "method": "One abrupt interface between two stoichiometric slabs in vacuum, at 0 K, with the film strained to the substrate. Indices are on the axes of each space group's standard setting. Each crystal was relaxed beforehand in r²SCAN+rVV10 in VASP. The learned potential PET-MAD ranked its faces and endings, and with D3 chose the arrangement, and but for magnetic metals and some other magnets set the film's thinning and inner displacements and each slab's far face, which DFT holds as they are. r²SCAN+rVV10 in our DFT code (PAW, 480 eV, dipole correction) relaxed up to 6 Å on each side of the interface, and the same atoms of each slab alone, for up to three pairs of endings. The values are those of the pair with the highest work of separation less the cost of its two cuts, which is the potential's less what the bare slabs gain in DFT. Band edges are those of the unstrained bulk crystals in HSE06, plus any spin–orbit shift from r²SCAN in VASP, lined up by the atoms' potentials in each slab's middle, and followed to the interface along any field there.", "check_against_measurements": {"summary": "The barriers were compared with published measurements on 249 pairs, whatever face was measured and with a pair's two barriers related by its measured gap, and were 0.45 eV off for electrons and 0.53 for holes (root mean square), with the largest misses on wide gaps. Their differences between two substrates under one metal beat predicting none, though for electrons only narrowly without the gaps of over 5 eV, but those between two metals on one substrate didn't: they were 0.44 eV off against 0.38, though 70% of those measured at 0.2 eV or more had the right sign. The works were compared with those of 62 pairs, mostly from liquid drops on ceramics or glass and then raised by 28% (the median by which the solid metals' calculated surface energies exceed their liquids' measured surface tensions), and were 0.76 J/m² too high on average, most of all on nitrides, SiC and diamond, and their differences were worse than predicting none (1.04 against 0.54 J/m²). The dipole is unchecked. Where two metals' barriers were calculated to differ by 0.65 eV or more, the measured difference was typically a third of that, so a ranking of metals is the calculation's, and may not hold in real contacts. The 25 electron barriers that were calculated at 0.6 eV or less, with 1.5 eV or more for holes, were 0.5 eV too low on average. About a fifth of the library was added after this comparison: most of its magnets, ordered alloys and semimetals, every crystal of over 24 atoms, and those with Pr, Nd or a noble gas. Eleven electron barriers with those metals, seven of them Cr's, were then 0.77 eV off, or 0.43 without Cr on BN, which was 2.2 eV too low. Three more were stopped unfinished.", "properties": {"electron barrier": {"bar": "missed, with an error in a change of substrate of 0.63 eV, against a bar of 0.40 and 1.31 for predicting no change", "least_change_taken_as_resolved": "0.65 eV"}, "hole barrier": {"bar": "missed, with an error in a change of substrate of 0.80 eV, against a bar of 0.40 and 1.71 for predicting no change", "least_change_taken_as_resolved": "0.8 eV"}}, "failed": {"a barrier's change between two metals on one substrate": "an error of 0.44 eV, against a bar of 0.40 and 0.38 for predicting no change", "work of separation": "an error in a change of 1.04 J/m², against a bar of 0.45 and 0.54 for predicting no change"}}, "known_limit": "Against measurements of liquid metals on crystals with a gap, this method's works of separation did worse than predicting no change. They are those of ideal, clean faces, and can be many times the measured ones, above all on diamond, SiC and nitrides. Our DFT code often warns that a k-mesh, which is shifted off Γ, lacks the crystal's symmetry. For 107 bulk crystals with that warning, the HSE06 gaps were within 0.1 eV of VASP's. Its effect on the slabs is untested.", "warnings": ["Nothing tests how far the two crystals would react in time, or whether this interface could be grown. Other faces, endings or oxygen contents can give very different values."], "substrate": {"formula": "MgS", "space_group": "Fm-3m", "lattice_lengths_A": [5.18, 5.18, 5.18], "face": "(100)", "cells_in_the_ending": 1, "outer_planes_before_relaxing": "MgS, MgS at 2.6 Å", "on_the_relaxed_bare_face": "each element's outermost atom lies at a depth of 0.0 Å for S and 0.2 Å for Mg", "hse06_gap_eV": 3.83, "r2scan_rvv10_gap_without_spin_orbit_coupling_eV": 3.46, "spin_orbit_coupling_included": false, "bare_ionisation_energy_eV": 5.99, "bare_electron_affinity_eV": 2.16}, "film": {"formula": "Pd4Se", "space_group": "P-42_1c", "lattice_lengths_A": [5.255, 5.255, 5.677], "face": "(001)", "cells_in_the_ending": 1, "outer_planes_before_relaxing": "Pd₂, Pd₂ at 1.1 Å, Se at 2.0 Å, Pd₂ at 2.8 Å", "on_the_relaxed_bare_face": "each element's outermost atom lies at a depth of 0.0 Å for Pd and 1.7 Å for Se", "note": "The lattice lengths are the unstrained crystal's, and the bare levels the strained film's.", "bare_work_function_eV": 4.75}, "fit": "1 cell of Pd₄Se(001) on 2 of MgS(100), with [100] along [001], in 26.8 Å² and 53 atoms; the film is strained by −1.4% and −1.4% in the plane and +2.3% along its normal", "values": {"electron_barrier_eV": 2.0, "hole_barrier_eV": 1.84, "work_of_separation_J_per_m2": 1.61, "shortest_distance_across_A": 2.35, "interface_dipole_eV": 0.59}, "standard_errors": {}, "definitions": {"electron_barrier_eV": "The substrate's conduction edge less the Fermi level.", "hole_barrier_eV": "The Fermi level less the substrate's valence edge.", "work_of_separation_J_per_m2": "The energy to part the interface into two relaxed slabs, with the film still strained.", "shortest_distance_across_A": "The shortest distance between an atom of the substrate and one of the film.", "interface_dipole_eV": "How far joining raises the film's levels against the substrate's, from where a common vacuum level puts them."}, "search": ["the learned potential PET-MAD, with D3's dispersion, relaxed 30 placings of 3 pairs of endings, and has a work of separation of 1.81 J/m² for this one", "MgS ends, before relaxing and in one cell of its face, in MgS, MgS at 2.6 Å", "Pd₄Se ends, before relaxing and in one cell of its face, in Pd₂, Pd₂ at 1.1 Å, Se at 2.0 Å, Pd₂ at 2.8 Å"], "other_endings": ["in the same DFT with Pd₄Se ending in Pd₂, Se at 0.9 Å, Pd₂ at 1.8 Å, Pd₂ at 2.8 Å, which ranks 0.41 J/m² behind: electron barrier 1.75 eV, hole barrier 2.09 eV, dipole +1.10 eV and work of separation 1.25 J/m², with a bare work function of 5.01 eV for Pd₄Se and Pd–S nearest across (its joined cell's furthest atom, of Pd, moved 0.26 Å)", "in the same DFT with Pd₄Se ending in Se, Pd₂ at 0.9 Å, Pd₂ at 2.0 Å, Se at 2.8 Å, which ranks 1.00 J/m² behind: electron barrier 1.79 eV, hole barrier 2.04 eV, dipole +1.20 eV and work of separation 0.60 J/m², with a bare work function of 5.15 eV for Pd₄Se and Pd–S nearest across (its joined cell's furthest atom, of Pd, moved 1.14 Å)"], "bonding": "shortest distance across 2.35 Å (Pd–S, the film's atom first); contacts within 1.17 times their covalent radii and 0.7 Å of both atoms' shortest: Pd–S 7.5 per nm² at 2.35–2.36 Å, Pd–Mg 14.9 per nm² at 2.95–3.14 Å", "structure": {"cell_A": [[3.663, 3.663, 0.0], [-3.663, 3.663, 0.0], [0.0, 0.0, 44.8]], "symbols": "Mg S Mg S Mg S Mg S Mg S Mg S Mg S Mg S Mg S Mg S Mg S Mg S Mg S Mg S Se Pd Pd Pd Pd Se Pd Pd Pd Pd Se Pd Pd Pd Pd Se Pd Pd Pd Pd Se Pd Pd Pd Pd", "substrate_atoms": 28, "positions_from_the_learned_potential_A": [[3.66, 3.66, 6.98], [-1.83, 5.49, 6.8], [-1.83, 5.49, 9.41], [-0.0, 3.66, 9.49], [0.0, 0.0, 12.05], [1.83, 1.83, 12.05], [1.83, 1.83, 14.64], [-0.0, 3.66, 14.64], [0.0, 0.0, 17.23], [1.83, 1.83, 17.23], [1.83, 1.85, 19.78], [-3.65, 3.66, 19.84], [0.02, 7.3, 22.48], [-1.85, 5.46, 22.37], [-0.0, 3.66, 6.98], [1.83, 5.49, 6.8], [1.83, 5.49, 9.41], [-0.0, 7.32, 9.49], [0.0, 3.66, 12.05], [-1.83, 1.83, 12.05], [1.83, 5.49, 14.64], [3.66, 3.66, 14.64], [0.0, 3.66, 17.23], [1.83, 5.49, 17.23], [1.83, 5.49, 19.77], [-0.0, 3.67, 19.84], [0.02, 3.67, 22.47], [-1.76, 1.84, 22.36], [-0.1, 5.62, 38.01], [-0.6, 3.47, 36.98], [0.43, 0.44, 36.98], [2.08, 2.44, 36.1], [1.4, 5.14, 36.1], [-0.09, 1.96, 35.09], [-3.26, 3.38, 34.2], [-0.58, 4.2, 34.2], [2.12, 5.12, 33.12], [1.36, 2.46, 33.13], [-0.09, 5.62, 32.23], [-0.59, 3.4, 31.33], [0.41, 0.51, 31.33], [2.12, 2.46, 30.23], [1.36, 5.12, 30.23], [-0.09, 1.95, 29.35], [-3.26, 3.4, 28.45], [-0.59, 4.17, 28.46], [2.13, 5.12, 27.35], [1.31, 2.43, 27.33], [-0.1, 5.61, 26.48], [-0.58, 3.4, 25.52], [0.32, 0.5, 25.5], [2.0, 2.39, 24.63], [1.4, 5.17, 24.62]], "relaxed_positions_A": [[3.66, 3.66, 6.98], [-1.83, 5.49, 6.8], [-1.83, 5.49, 9.41], [-0.0, 3.66, 9.49], [0.0, 0.0, 12.05], [1.83, 1.83, 12.05], [1.83, 1.83, 14.64], [0.0, 3.66, 14.64], [0.0, 0.0, 17.23], [1.83, 1.83, 17.23], [1.83, 1.84, 19.79], [-3.65, 3.65, 19.84], [0.03, 7.29, 22.51], [-1.84, 5.44, 22.38], [-0.0, 3.66, 6.98], [1.83, 5.49, 6.8], [1.83, 5.49, 9.41], [-0.0, 7.32, 9.49], [0.0, 3.66, 12.05], [-1.83, 1.83, 12.05], [1.83, 5.49, 14.64], [3.66, 3.66, 14.64], [0.0, 3.66, 17.23], [1.83, 5.49, 17.23], [1.83, 5.48, 19.79], [-0.0, 3.66, 19.84], [0.02, 3.65, 22.5], [-1.75, 1.82, 22.38], [-0.11, 5.63, 38.08], [-0.61, 3.48, 37.06], [0.42, 0.44, 37.05], [2.07, 2.45, 36.17], [1.39, 5.14, 36.18], [-0.11, 1.96, 35.17], [-3.28, 3.39, 34.27], [-0.59, 4.2, 34.28], [2.11, 5.12, 33.2], [1.35, 2.46, 33.2], [-0.1, 5.63, 32.3], [-0.6, 3.41, 31.4], [0.4, 0.52, 31.4], [2.11, 2.47, 30.3], [1.35, 5.13, 30.3], [-0.1, 1.96, 29.4], [-3.28, 3.39, 28.53], [-0.6, 4.2, 28.53], [2.13, 5.13, 27.42], [1.31, 2.45, 27.4], [-0.11, 5.63, 26.53], [-0.58, 3.39, 25.57], [0.31, 0.53, 25.55], [2.04, 2.4, 24.64], [1.35, 5.18, 24.64]], "largest_force_eV_per_A": 0.034}, "run_times": ["structure search with the learned potential PET-MAD and D3 (53 atoms): 95 s on 16 vCPUs (Intel Xeon).", "r²SCAN+rVV10 potentials and edges of a bulk crystal in our DFT code (2 atoms): 3 s on 16 vCPUs (AMD EPYC).", "HSE06 band edges of a bulk crystal in our DFT code (2 atoms): 4 s on 16 vCPUs (AMD EPYC).", "r²SCAN+rVV10 relaxation of a slab in our DFT code, 7 runs (25 to 53 atoms): 18 to 173 s each on 16 vCPUs (AMD EPYC).", "r²SCAN+rVV10 single point of a slab in our DFT code, 7 runs (25 to 53 atoms): 11 to 132 s each on 16 vCPUs (AMD EPYC)."]}